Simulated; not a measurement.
{"material": "P6₃/mcm Ti₅Si₃(0001) on R-3m GeSb₂Te₄(0001)", "family": "metals on semiconductors and insulators", "design": {"substrate": "GeSb2Te4", "film": "Ti5Si3", "fit": 1}, "method": "One abrupt interface between two stoichiometric slabs in vacuum, at 0 K, with the film strained to the substrate. Indices are on the axes of each space group's standard setting. Each crystal was relaxed beforehand in r²SCAN+rVV10 in VASP. The learned potential PET-MAD ranked its faces and endings, and with D3 chose the arrangement, and but for magnetic metals and some other magnets set the film's thinning and inner displacements and each slab's far face, which DFT holds as they are. r²SCAN+rVV10 in our DFT code (PAW, 480 eV, dipole correction) relaxed up to 6 Å on each side of the interface, and the same atoms of each slab alone, for up to three pairs of endings. The values are those of the pair with the highest work of separation less the cost of its two cuts, which is the potential's less what the bare slabs gain in DFT. Band edges are those of the unstrained bulk crystals in HSE06, plus any spin–orbit shift, lined up by the atoms' potentials in each slab's middle, and followed to the interface along any field there. The spin–orbit shifts of GeSb₂Te₄ are HSE06's own, on that build. They're how far the whole zone's edges move, against the mean potential, when the coupling is turned on.", "check_against_measurements": {"summary": "The barriers were compared with published measurements on 249 pairs, whatever face was measured and with a pair's two barriers related by its measured gap, and were 0.45 eV off for electrons and 0.53 for holes (root mean square), with the largest misses on wide gaps. Their differences between two substrates under one metal beat predicting none, though for electrons only narrowly without the gaps of over 5 eV, but those between two metals on one substrate didn't: they were 0.44 eV off against 0.38, though 70% of those measured at 0.2 eV or more had the right sign. The works were compared with those of 62 pairs, mostly from liquid drops on ceramics or glass and then raised by 28% (the median by which the solid metals' calculated surface energies exceed their liquids' measured surface tensions), and were 0.76 J/m² too high on average, most of all on nitrides, SiC and diamond, and their differences were worse than predicting none (1.04 against 0.54 J/m²). The dipole is unchecked. Where two metals' barriers were calculated to differ by 0.65 eV or more, the measured difference was typically a third of that, so a ranking of metals is the calculation's, and may not hold in real contacts. The 25 electron barriers that were calculated at 0.6 eV or less, with 1.5 eV or more for holes, were 0.5 eV too low on average. About a fifth of the library was added after this comparison: most of its magnets, ordered alloys and semimetals, every crystal of over 24 atoms, and those with Pr, Nd or a noble gas. Eleven electron barriers with those metals, seven of them Cr's, were then 0.77 eV off, or 0.43 without Cr on BN, which was 2.2 eV too low. Three more were stopped unfinished.", "properties": {"electron barrier": {"bar": "missed, with an error in a change of substrate of 0.63 eV, against a bar of 0.40 and 1.31 for predicting no change", "least_change_taken_as_resolved": "0.65 eV"}, "hole barrier": {"bar": "missed, with an error in a change of substrate of 0.80 eV, against a bar of 0.40 and 1.71 for predicting no change", "least_change_taken_as_resolved": "0.8 eV"}}, "failed": {"a barrier's change between two metals on one substrate": "an error of 0.44 eV, against a bar of 0.40 and 0.38 for predicting no change", "work of separation": "an error in a change of 1.04 J/m², against a bar of 0.45 and 0.54 for predicting no change"}}, "known_limit": "Against measurements of liquid metals on crystals with a gap, this method's works of separation did worse than predicting no change. They are those of ideal, clean faces, and can be many times the measured ones, above all on diamond, SiC and nitrides. Our DFT code often warns that a k-mesh, which is shifted off Γ, lacks the crystal's symmetry. For 107 bulk crystals with that warning, the HSE06 gaps were within 0.1 eV of VASP's. Its effect on the slabs is untested.", "warnings": ["GeSb₂Te₄ is a small ordered cell, which stands for a crystal whose mixed atoms are usually disordered. Its gap and band edges may differ from a random one's by a few tenths of an eV.", "Nothing tests how far the two crystals would react in time, or whether this interface could be grown. Other faces, endings or oxygen contents can give very different values."], "caution": "Some of these results are doubtful; see the notes after them.", "substrate": {"formula": "GeSb2Te4", "space_group": "R-3m", "lattice_lengths_A": [4.26, 4.26, 41.25], "face": "(0001)", "cells_in_the_ending": 1, "outer_planes_before_relaxing": "Te, Sb at 1.7 Å", "on_the_relaxed_bare_face": "each element's outermost atom lies at a depth of 0.0 Å for Te, 1.7 Å for Sb and 5.4 Å for Ge", "hse06_gap_eV": 0.12, "r2scan_rvv10_gap_without_spin_orbit_coupling_eV": 0.31, "spin_orbit_coupling_included": true, "bare_ionisation_energy_eV": 4.57, "bare_electron_affinity_eV": 4.44}, "film": {"formula": "Ti5Si3", "space_group": "P6_3/mcm", "lattice_lengths_A": [7.44, 7.44, 5.104], "face": "(0001)", "cells_in_the_ending": 1, "outer_planes_before_relaxing": "Ti₂, Ti₃Si₃ at 1.3 Å, Ti₂ at 2.6 Å", "on_the_relaxed_bare_face": "each element's outermost atom lies at a depth of 0.0 Å for Ti and 1.2 Å for Si", "note": "The lattice lengths are the unstrained crystal's, and the bare levels the strained film's.", "bare_work_function_eV": 2.88}, "fit": "1 cell of Ti₅Si₃(0001) on 3 of GeSb₂Te₄(0001), with [11-20] along [10-10], in 47.1 Å² and 82 atoms; the film is strained by −0.8% and −0.8% in the plane and +0.5% along its normal", "values": {"electron_barrier_eV": -0.06, "hole_barrier_eV": 0.18, "work_of_separation_J_per_m2": 2.08, "shortest_distance_across_A": 2.75, "interface_dipole_eV": -1.51}, "standard_errors": {"electron_barrier_eV": 0.06, "hole_barrier_eV": 0.06, "interface_dipole_eV": 0.06}, "definitions": {"electron_barrier_eV": "The substrate's conduction edge less the Fermi level.", "hole_barrier_eV": "The Fermi level less the substrate's valence edge.", "work_of_separation_J_per_m2": "The energy to part the interface into two relaxed slabs, with the film still strained.", "shortest_distance_across_A": "The shortest distance between an atom of the substrate and one of the film.", "interface_dipole_eV": "How far joining raises the film's levels against the substrate's, from where a common vacuum level puts them.", "standard_errors": "Rough allowances for tied endings, a field in a slab, charge in r²SCAN's bands or a semimetal's gap on the k-mesh. They aren't statistical, and leave out the method's own error."}, "search": ["the learned potential PET-MAD, with D3's dispersion, relaxed 48 placings of 3 pairs of endings, and has a work of separation of 2.29 J/m² for this one", "GeSb₂Te₄ ends, before relaxing and in one cell of its face, in Te, Sb at 1.7 Å", "Ti₅Si₃ ends, before relaxing and in one cell of its face, in Ti₂, Ti₃Si₃ at 1.3 Å, Ti₂ at 2.6 Å"], "other_endings": null, "bonding": "shortest distance across 2.75 Å (Ti–Te, the film's atom first); contacts within 1.17 times their covalent radii and 0.7 Å of both atoms' shortest: Ti–Te 19.1 per nm² at 2.75–2.88 Å, Ti–Sb 4.2 per nm² at 2.78 Å", "structure": {"cell_A": [[0.0, 7.378, 0.0], [-6.39, -3.689, 0.0], [0.0, 0.0, 51.2]], "symbols": "Te Sb Te Ge Te Sb Te Te Sb Te Ge Te Sb Te Te Sb Te Ge Te Sb Te Te Sb Te Ge Te Sb Te Te Sb Te Ge Te Sb Te Te Sb Te Ge Te Sb Te Ti Ti Ti Si Si Si Ti Ti Ti Ti Ti Si Si Si Ti Ti Ti Ti Ti Si Si Si Ti Ti Ti Ti Ti Si Si Si Ti Ti Ti Ti Ti Si Si Si Ti Ti", "substrate_atoms": 42, "positions_from_the_learned_potential_A": [[-4.26, 2.46, 6.89], [-2.12, 1.23, 8.59], [-4.26, 0.0, 10.6], [-4.26, 2.46, 12.26], [-2.13, 1.23, 13.95], [-2.13, 3.69, 15.96], [-4.26, 2.46, 17.66], [-2.13, 1.23, 20.61], [-4.26, 0.0, 22.31], [-4.26, 2.46, 24.32], [-2.13, 1.23, 26.01], [-2.13, 3.67, 27.73], [-4.27, 2.46, 29.67], [-2.14, 1.02, 31.53], [-6.39, -1.23, 6.89], [-4.25, 4.92, 8.59], [-6.39, -3.69, 10.6], [-6.39, -1.23, 12.26], [-4.26, 4.92, 13.95], [-4.26, -0.0, 15.96], [-6.39, -1.23, 17.66], [-4.26, -2.46, 20.61], [-6.39, -3.69, 22.31], [-6.39, -1.23, 24.32], [-4.26, -2.46, 26.01], [-4.29, 0.01, 27.72], [-0.0, 2.46, 29.68], [-4.06, -2.31, 31.54], [-2.13, 6.15, 6.89], [-6.38, 1.23, 8.59], [-2.13, 3.69, 10.6], [-2.13, 6.15, 12.26], [-0.0, 4.92, 13.95], [-0.0, 7.38, 15.96], [-2.13, 6.15, 17.66], [-0.0, 4.92, 20.61], [-2.13, 3.69, 22.31], [-2.13, -1.23, 24.32], [-0.0, 4.92, 26.01], [-6.37, 3.69, 27.72], [-2.14, -1.23, 29.46], [-0.21, 5.07, 31.54], [-0.58, 5.29, 44.2], [-2.14, 0.61, 44.2], [-3.7, -2.09, 44.2], [-4.63, 0.25, 44.31], [-2.14, 3.31, 44.3], [-6.04, -3.44, 44.3], [-0.01, 2.5, 43.22], [-4.27, 2.5, 43.22], [-3.72, -0.27, 41.77], [-2.14, 4.36, 41.77], [-0.55, -0.27, 41.77], [-6.0, 1.05, 41.8], [-2.14, 1.73, 41.81], [-4.66, -2.64, 41.81], [-4.27, 2.5, 40.53], [-0.01, 2.5, 40.53], [-0.55, 5.27, 39.24], [-2.13, 0.65, 39.25], [-3.73, -2.1, 39.24], [-4.65, 0.26, 39.24], [-2.14, 3.29, 39.24], [-6.02, -3.43, 39.24], [-0.01, 2.5, 37.96], [-4.27, 2.5, 37.96], [-3.73, -0.27, 36.69], [-2.14, 4.36, 36.69], [-0.55, -0.27, 36.69], [-6.0, 1.05, 36.69], [-2.14, 1.73, 36.68], [-4.66, -2.65, 36.68], [-4.27, 2.5, 35.34], [-0.01, 2.51, 35.34], [-0.58, 5.29, 34.27], [-2.14, 0.62, 34.26], [-3.7, -2.09, 34.26], [-4.66, 0.27, 34.16], [-2.14, 3.27, 34.17], [-6.0, -3.42, 34.17], [-0.01, 2.5, 32.65], [-4.26, 2.5, 32.65]], "relaxed_positions_A": [[-4.26, 2.46, 6.89], [-2.12, 1.23, 8.59], [-4.26, 0.0, 10.6], [-4.26, 2.46, 12.26], [-2.13, 1.23, 13.95], [-2.13, 3.69, 15.96], [-4.26, 2.46, 17.66], [-2.13, 1.23, 20.61], [-4.26, 0.0, 22.31], [-4.26, 2.46, 24.32], [-2.13, 1.23, 26.01], [-2.13, 3.67, 27.69], [-4.26, 2.47, 29.92], [-2.14, 0.92, 31.55], [-6.39, -1.23, 6.89], [-4.25, 4.92, 8.59], [-6.39, -3.69, 10.6], [-6.39, -1.23, 12.26], [-4.26, 4.92, 13.95], [-4.26, 0.0, 15.96], [-6.39, -1.23, 17.66], [-4.26, -2.46, 20.61], [-6.39, -3.69, 22.31], [-6.39, -1.23, 24.32], [-4.26, -2.46, 26.01], [-4.28, 0.01, 27.68], [-0.01, 2.46, 29.92], [-3.99, -2.26, 31.55], [-2.13, 6.15, 6.89], [-6.38, 1.23, 8.59], [-2.13, 3.69, 10.6], [-2.13, 6.15, 12.26], [0.0, 4.92, 13.95], [0.0, 7.38, 15.96], [-2.13, 6.15, 17.66], [0.0, 4.92, 20.61], [-2.13, 3.69, 22.31], [-2.13, -1.23, 24.32], [0.0, 4.92, 26.01], [-6.37, 3.7, 27.68], [-2.13, -1.22, 29.26], [-0.27, 5.11, 31.54], [-0.58, 5.29, 44.23], [-2.14, 0.61, 44.24], [-3.7, -2.08, 44.24], [-4.63, 0.25, 44.34], [-2.14, 3.31, 44.34], [-6.04, -3.44, 44.34], [-0.01, 2.51, 43.26], [-4.27, 2.5, 43.26], [-3.72, -0.27, 41.81], [-2.14, 4.37, 41.81], [-0.56, -0.27, 41.81], [-6.01, 1.05, 41.84], [-2.14, 1.73, 41.84], [-4.66, -2.64, 41.84], [-4.27, 2.5, 40.56], [-0.01, 2.5, 40.56], [-0.55, 5.27, 39.28], [-2.13, 0.65, 39.28], [-3.73, -2.1, 39.28], [-4.65, 0.26, 39.28], [-2.14, 3.3, 39.28], [-6.02, -3.43, 39.28], [-0.01, 2.5, 38.0], [-4.27, 2.5, 38.0], [-3.73, -0.27, 36.73], [-2.14, 4.36, 36.73], [-0.55, -0.27, 36.73], [-6.0, 1.04, 36.71], [-2.14, 1.73, 36.71], [-4.67, -2.65, 36.71], [-4.27, 2.5, 35.37], [-0.01, 2.5, 35.37], [-0.54, 5.27, 34.28], [-2.14, 0.65, 34.29], [-3.73, -2.11, 34.29], [-4.65, 0.26, 34.2], [-2.14, 3.29, 34.2], [-6.02, -3.43, 34.2], [-0.01, 2.49, 32.7], [-4.26, 2.5, 32.7]], "largest_force_eV_per_A": 0.029}, "notes_on_the_results": {"warnings": ["Spin–orbit coupling may close or invert GeSb₂Te₄'s gap, so its edges may be out by a few tenths of an eV.", "A negative barrier's size isn't reliable, since the edges were corrected after the charge had settled, and the k-mesh misses the band's extremum. It means that there is little or no barrier, and that the other is about the gap.", "The comparison with measurements had no search of the whole zone, and took every spin–orbit shift from r²SCAN, so it doesn't test how the edges of GeSb₂Te₄ are found here."], "why_null": "Values of other_endings that aren't known to be sound are left out."}, "run_times": ["structure search with the learned potential PET-MAD and D3 (82 atoms): 228 s on 16 vCPUs (AMD EPYC).", "r²SCAN+rVV10 potentials and edges of a bulk crystal in our DFT code (7 atoms): 18 s on 16 vCPUs (Intel Xeon).", "HSE06 band edges of a bulk crystal in our DFT code (7 atoms): 31 s on 16 vCPUs (AMD EPYC).", "r²SCAN+rVV10 relaxation of a slab in our DFT code, 7 runs (40 to 82 atoms): 58 to 462 s each on 16 vCPUs (AMD EPYC, Intel Xeon).", "r²SCAN+rVV10 single point of a slab in our DFT code, 7 runs (40 to 82 atoms): 37 to 360 s each on 16 vCPUs (AMD EPYC, Intel Xeon).", "HSE06 band edges of GeSb₂Te₄, at listed points and over the zone, in our DFT code (7 atoms): 35 s on 16 vCPUs (Intel Xeon).", "HSE06 band edges of GeSb₂Te₄ over the zone, without and with spin–orbit coupling, each started from r²SCAN, in our DFT code (7 atoms): 131 s on 16 vCPUs (Intel Xeon)."]}